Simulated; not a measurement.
{"material": "Pn-3m Cu₂O(111) on I4/m CsAgO(100)", "family": "junctions of semiconductors and insulators", "design": {"substrate": "CsAgO", "film": "Cu2O", "fit": 1}, "method": "Our DFT code. r²SCAN+rVV10 with PAW at 480 eV and a dipole correction, on two stoichiometric slabs that meet at one interface, in vacuum. A metal's slab is about 12 Å thick, and another's about 18 to 22 Å, or less in the densest crystals. The learned potential PET-MAD, with D3, thins the strained film, relaxes each slab's far face, and searches the placings of a few stored endings. It moves a magnetic metal, and some other magnets, only as a whole, and those thin as a usual metal does. For up to three pairs of endings, DFT then relaxes up to 6 Å on each side of the interface, with the rest of the film rigid, and the same atoms of each slab alone. The values are those of the pair with the highest work of separation less the cost of its two cuts, which is the potential's less what the bare slabs gain in DFT. Band edges are the unstrained bulk crystals' in HSE06, plus spin–orbit shifts from r²SCAN in VASP where an element is as heavy as Cu (in a magnet, only with Se, Br, Te or I). They are lined up by the atoms' potentials in each slab's middle, and followed to the interface along any field there. Where a metal's carriers enter r²SCAN's own bands, they are read just behind the relaxed atoms. The crystals were relaxed once beforehand in VASP's r²SCAN+rVV10, and PET-MAD ranked their faces.", "check_against_measurements": {"summary": "The valence offsets were compared with published measurements on 103 pairs, whatever face was measured, and the conduction offsets on 40, many of them derived from measured gaps. They were 0.91 and 0.93 eV off (root mean square). Half of the valence offsets were within 0.38 eV, but 19 missed by over 1 eV, and the worst by 3.9 eV. Sorted afterwards, those with a face that is said to be made neutral by a partly filled plane, or with a warning of a field, did no better than predicting no change, and those with a gap of over 6 eV were about 1.2 eV off. The work and the dipole are unchecked. About a fifth of the library was added after this comparison: most of its magnets, ordered alloys and semimetals, every crystal of over 24 atoms, and those with Pr, Nd or a noble gas.", "properties": {"valence offset": {"bar": "missed, with a mean error in a change of 0.92 eV, against a bar of 0.35 and 1.76 for predicting no change", "least_change_taken_as_resolved": "0.95 eV"}, "conduction offset": {"bar": "missed, with a mean error in a change of 0.70 eV, against a bar of 0.35 and 1.42 for predicting no change", "least_change_taken_as_resolved": "0.95 eV"}}}, "known_limit": "Our DFT code often warns that a k-mesh, which is shifted off Γ, lacks the crystal's symmetry. For 107 bulk crystals with that warning, the HSE06 gaps were within 0.1 eV of VASP's. Its effect on the slabs is untested.", "no_result": "In the learned potential PET-MAD the two crystals' atoms mix at once, so the search found no abrupt interface.", "run_times": ["r²SCAN+rVV10 potentials and edges of a bulk crystal in our DFT code, 2 runs (6 to 12 atoms): 6 to 8 s each on 16 vCPUs (AMD EPYC).", "HSE06 band edges of a bulk crystal in our DFT code, 2 runs (6 to 12 atoms): 9 to 19 s each on 16 vCPUs (AMD EPYC)."]}